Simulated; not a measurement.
{"material": "amorphous As₂₉Si₁₃Ge₅S₅₃", "family": "chalcogenide glasses", "design": {"Ge": 5, "As": 29, "Sb": 0, "Si": 13, "Ga": 0, "chalcogens": {"S": 100}}, "nominal_atomic_percent": {"As": 29, "Si": 13, "Ge": 5, "S": 53.0}, "method": "One small cell of this glass, which a learned potential quenched from the melt. r²SCAN-D3 in the DFT code relaxed the atoms without spin, in a cell whose volume the potential had set, and HSE06 was run on the result. A gap lies between a cell's highest filled and lowest empty levels at Γ. The gap without tail states leaves about four orbitals per hundred atoms out of each band. The formation energy is from the elements' crystals, with no correction. The quench is many orders of magnitude faster than any real melt's, and the glass has no hydrogen or pores, so a deposited film may be denser or lighter. This composition may crystallise or unmix when it is really melted. In tests r²SCAN-D3 lowered the potential's resting cells by 20 to 75 meV/atom, so the potential's structures are approximate.", "check_against_measurements": "None of these values has been checked against measurements.", "atoms_in_the_cell": {"As": 24, "Ge": 4, "S": 43, "Si": 11}, "shows_crystalline_order": false, "formation_energy_ev_per_atom": -0.293, "r2scan_gap_ev": 0.655, "r2scan_gap_without_tail_states_ev": 2.096, "hse06_gap_ev": 1.176, "hse06_gap_without_tail_states_ev": 2.66, "relaxation": {"converged": true, "steps": 19, "energy_change_ev": -1.527, "largest_force_left_ev_per_angstrom": 0.047}, "structure_from_the_learned_potential": {"cubic_cell_side_angstrom": 13.396, "positions_angstrom": {"As": [[5.273, 9.673, 12.847], [5.93, 12.32, 8.025], [2.192, 4.998, 1.017], [9.878, 5.525, 12.088], [9.006, 4.783, 2.202], [8.502, 5.415, 10.02], [0.04, 7.189, 12.668], [1.874, 8.839, 12.634], [2.675, 1.399, 4.407], [8.653, 3.735, 13.357], [4.232, 3.115, 8.026], [7.028, 7.84, 12.275], [11.81, 10.636, 0.176], [6.548, 6.937, 9.977], [7.11, 11.561, 5.923], [1.667, 5.388, 12.011], [1.558, 2.656, 11.435], [11.037, 8.587, 1.357], [3.982, 6.69, 0.96], [3.499, 7.104, 11.958], [12.363, 2.394, 3.84], [0.551, 6.722, 1.678], [6.315, 4.574, 10.759], [6.771, 5.709, 2.645]], "Ge": [[4.877, 7.863, 4.968], [0.327, 1.303, 6.387], [4.657, 11.037, 10.853], [11.851, 5.635, 4.209]], "S": [[5.686, 5.2, 0.704], [5.03, 3.295, 5.888], [5.581, 12.342, 4.395], [12.772, 9.956, 10.122], [11.438, 4.245, 10.966], [5.213, 13.205, 11.279], [8.868, 9.029, 1.877], [12.934, 9.582, 6.557], [12.243, 5.253, 2.041], [9.922, 11.898, 0.185], [6.676, 11.215, 0.357], [6.305, 3.276, 8.917], [1.341, 0.417, 2.87], [9.705, 2.158, 8.312], [11.035, 3.758, 5.059], [6.225, 6.73, 6.33], [8.695, 9.242, 11.708], [2.925, 10.767, 2.593], [13.276, 2.114, 8.426], [7.78, 12.859, 9.236], [1.019, 3.035, 5.056], [11.852, 7.032, 8.21], [1.782, 8.109, 8.917], [3.537, 6.162, 4.515], [8.375, 0.055, 5.796], [4.668, 0.388, 1.454], [2.203, 0.118, 6.22], [11.615, 0.683, 11.055], [3.478, 5.253, 8.003], [0.186, 2.474, 13.205], [3.786, 9.615, 5.797], [3.608, 2.522, 12.388], [7.425, 3.7, 3.36], [10.586, 7.385, 4.837], [12.008, 0.604, 5.177], [11.05, 12.63, 8.037], [5.841, 8.969, 3.293], [2.526, 11.378, 10.1], [12.142, 10.249, 2.343], [5.739, 10.292, 9.048], [2.189, 12.625, 13.18], [10.325, 2.261, 0.344], [0.281, 6.351, 5.265]], "Si": [[2.846, 12.766, 1.808], [11.462, 1.124, 8.961], [4.541, 10.545, 4.006], [11.707, 2.514, 12.162], [8.564, 10.29, 0.182], [4.588, 5.344, 6.189], [9.133, 0.16, 7.768], [1.47, 9.592, 10.419], [12.227, 7.61, 6.181], [3.902, 0.448, 12.83], [13.16, 8.679, 8.478]]}}, "structure_relaxed_by_dft": {"cubic_cell_side_angstrom": 13.396, "positions_angstrom": {"As": [[5.041, 9.622, 12.805], [5.992, 12.517, 8.135], [2.311, 4.957, 0.882], [9.939, 5.514, 12.326], [8.802, 4.575, 2.233], [8.68, 5.692, 10.162], [0.05, 6.662, 12.307], [1.59, 8.639, 12.571], [2.722, 1.193, 4.437], [8.512, 3.698, 13.319], [4.352, 3.208, 8.226], [7.113, 8.247, 12.416], [12.14, 10.879, 0.183], [6.844, 7.316, 10.129], [7.021, 11.695, 6.02], [1.945, 5.111, 11.859], [1.295, 2.7, 11.618], [11.506, 8.724, 1.188], [3.964, 6.794, 0.912], [3.753, 7.606, 11.971], [12.477, 2.32, 3.681], [0.479, 6.579, 1.355], [6.441, 4.922, 10.767], [6.665, 5.676, 2.579]], "Ge": [[4.936, 7.83, 5.006], [0.297, 1.388, 6.415], [4.457, 10.982, 10.831], [11.826, 5.613, 4.021]], "S": [[5.691, 5.368, 0.546], [4.926, 3.185, 5.998], [5.471, 12.412, 4.473], [12.576, 9.9, 10.03], [11.302, 4.099, 11.128], [5.019, 13.145, 11.266], [9.405, 9.051, 1.861], [12.706, 9.536, 6.45], [12.241, 5.074, 1.923], [10.265, 12.075, 0.422], [6.926, 11.27, 1.049], [6.431, 3.971, 8.701], [1.413, 13.367, 3.087], [9.678, 2.199, 8.338], [11.196, 3.659, 4.928], [6.059, 6.624, 6.495], [8.72, 9.712, 11.857], [3.286, 10.566, 2.37], [13.25, 2.258, 8.379], [8.054, 12.465, 9.112], [1.1, 2.931, 4.863], [11.756, 6.912, 8.093], [1.61, 8.085, 8.824], [3.581, 6.114, 4.418], [8.29, 0.201, 5.831], [4.616, 0.399, 1.431], [2.218, 0.293, 6.481], [11.659, 0.668, 11.012], [3.15, 5.126, 7.886], [13.385, 2.327, 0.06], [3.773, 9.595, 5.711], [3.381, 2.433, 12.459], [7.056, 3.579, 3.253], [10.396, 7.166, 4.775], [12.101, 0.568, 5.121], [11.18, 12.726, 8.001], [6.09, 8.948, 3.462], [2.297, 11.331, 10.152], [12.717, 10.279, 2.288], [5.517, 10.464, 8.917], [2.068, 12.496, 13.235], [10.107, 2.157, 0.455], [0.199, 6.441, 5.061]], "Si": [[2.927, 12.576, 1.785], [11.452, 1.208, 8.968], [4.681, 10.487, 3.984], [11.571, 2.369, 12.337], [8.733, 10.564, 0.465], [4.423, 5.259, 6.177], [9.206, 0.191, 7.753], [1.269, 9.499, 10.4], [12.061, 7.547, 6.064], [3.749, 0.361, 12.845], [12.989, 8.629, 8.381]]}}, "run_times": ["a learned potential's quench at 0.5 K/ps in LAMMPS, 4 melts to a run, 4 runs (400 atoms): 4,575 to 6,637 s each on 4 vCPUs (AMD EPYC, Intel Xeon).", "a learned potential's quench of 6 small cells in LAMMPS (83 atoms): 276 s on 4 vCPUs (AMD EPYC).", "r²SCAN-D3 relaxation, 6 runs (77 to 83 atoms): 72 to 190 s each on 16 vCPUs (AMD EPYC).", "r²SCAN-D3 single point, 6 runs (77 to 83 atoms): 7 to 17 s each on 16 vCPUs (AMD EPYC, Intel Xeon).", "HSE06 single point, 6 runs (77 to 83 atoms): 19 to 45 s each on 16 vCPUs (AMD EPYC, Intel Xeon)."]}